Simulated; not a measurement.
{"formula": "La3O3(AsO4)", "space_group": "C2/m", "property": "band gap", "method": {"name": "HSE06, without phonons or spin–orbit coupling, but for the values that name the coupling", "program": "dft", "known_error": "In our tests on crystals other than halides to which it gave 4 to 6 eV, HSE06 missed 14 measured band gaps by 0.4 eV on average, nearly always too narrow, and 28 edges of absorption by as much, either way."}, "structure": {"cell": {"a": 13.391, "b": 13.754, "c": 12.674, "beta": 108.67}, "sites": [["La", "4g", 0, 0.1915, 0], ["La", "8j", 0.0039, 0.1747, 0.3132], ["La", "8j", 0.1525, 0.326, 0.5539], ["La", "8j", 0.1775, 0.3439, 0.2278], ["La", "8j", 0.1816, 0.3422, 0.8904], ["As", "4i", 0.1631, 0, 0.8823], ["As", "4i", 0.1671, 0, 0.2606], ["As", "4i", 0.4985, 0, 0.682], ["O", "4h", 0, 0.2163, 0.5], ["O", "4i", 0.0662, 0, 0.3161], ["O", "4i", 0.1928, 0, 0.7617], ["O", "4i", 0.2777, 0, 0.9893], ["O", "4i", 0.279, 0, 0.3737], ["O", "4i", 0.385, 0, 0.7149], ["O", "4i", 0.3968, 0, 0.201], ["O", "8j", 0.002, 0.3975, 0.3901], ["O", "8j", 0.0016, 0.2855, 0.1645], ["O", "8j", 0.0958, 0.1018, 0.8891], ["O", "8j", 0.1587, 0.1022, 0.1842], ["O", "8j", 0.1626, 0.2446, 0.7222], ["O", "8j", 0.1694, 0.274, 0.056], ["O", "8j", 0.173, 0.2514, 0.3877]], "relaxed_in": "r²SCAN", "starting_structure": "a guess, made by putting other elements into another crystal's structure, and relaxing or resizing it with learned potentials"}, "values": {"band_gap_eV": 5.34, "gap_type": "direct", "valence_top_at": "Γ", "conduction_bottom_at": "Γ", "least_direct_gap_eV": 5.34, "band_gap_with_spin_orbit_eV": 5.34}, "ground_state": {"method": "r²SCAN", "program": "dft", "energy_above_hull_meV_per_atom": 0, "band_gap_eV": 4.31, "magnetic_order": "none"}, "notes_on_the_results": {"notes": ["Spin–orbit coupling doesn't change the gap in r²SCAN on this structure, and so is taken not to change HSE06's."]}, "run_times": {"this_property": ["HSE06 single point with band energies (66 atoms, 9 k-points, bands at 5 k-points): 2.2 min on 32 vCPUs (Intel Xeon).", "r²SCAN+SOC single point with band energies (66 atoms, 12 k-points, with a search for the band edges over many further k-points): 3.2 min on 16 vCPUs (Intel Xeon).", "Together these used 2.0 vCPU-hours.", "Of these, the runs added for a study of the band edges with spin–orbit coupling (methods run: r²SCAN+SOC) used 51 vCPU-minutes.", "A calculation may also rest on runs that weren't added for it."]}}